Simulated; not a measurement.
{"material": "P4₂/mnm NiF₂(110) on R-3m MgAl₂Se₄(0001)", "family": "junctions of semiconductors and insulators", "design": {"substrate": "MgAl2Se4", "film": "NiF2", "fit": 1}, "method": "One abrupt interface between two stoichiometric slabs in vacuum, at 0 K, with the film strained to the substrate. Indices are on the axes of each space group's standard setting. Each crystal was relaxed beforehand in r²SCAN+rVV10 in VASP. The learned potential PET-MAD ranked its faces and endings, and with D3 chose the arrangement, and but for magnetic metals and some other magnets set the film's thinning and inner displacements and each slab's far face, which DFT holds as they are. r²SCAN+rVV10 in our DFT code (PAW, 480 eV, dipole correction) relaxed up to 6 Å on each side of the interface, and the same atoms of each slab alone, for up to three pairs of endings. The values are those of the pair with the highest work of separation less the cost of its two cuts, which is the potential's less what the bare slabs gain in DFT. Band edges are those of the unstrained bulk crystals in HSE06, plus any spin–orbit shift from r²SCAN in VASP, lined up by the atoms' potentials in each slab's middle, and followed to the interface along any field there.", "check_against_measurements": {"summary": "The valence offsets were compared with published measurements on 103 pairs, whatever face was measured, and the conduction offsets on 40, many of them derived from measured gaps. They were 0.91 and 0.93 eV off (root mean square). Half of the valence offsets were within 0.38 eV, but 19 missed by over 1 eV, and the worst by 3.9 eV. Sorted afterwards, those with a face that is said to be made neutral by a partly filled plane, or with a warning of a field, did no better than predicting no change, and those with a gap of over 6 eV were about 1.2 eV off. The work and the dipole are unchecked. About a fifth of the library was added after this comparison: most of its magnets, ordered alloys and semimetals, every crystal of over 24 atoms, and those with Pr, Nd or a noble gas.", "properties": {"valence offset": {"bar": "missed, with a mean error in a change of 0.92 eV, against a bar of 0.35 and 1.76 for predicting no change", "least_change_taken_as_resolved": "0.95 eV"}, "conduction offset": {"bar": "missed, with a mean error in a change of 0.70 eV, against a bar of 0.35 and 1.42 for predicting no change", "least_change_taken_as_resolved": "0.95 eV"}}}, "known_limit": "Our DFT code often warns that a k-mesh, which is shifted off Γ, lacks the crystal's symmetry. For 107 bulk crystals with that warning, the HSE06 gaps were within 0.1 eV of VASP's. Its effect on the slabs is untested.", "warnings": ["HSE06 can miss a magnet's gap by over 1 eV. It makes those of iron(III)'s and chromium(III)'s oxides too wide, and those of manganese(II)'s compounds too narrow.", "Nothing tests how far the two crystals would react in time, or whether this interface could be grown. Other faces, endings or oxygen contents can give very different values."], "caution": "Some of these results are doubtful; see the notes after them.", "substrate": {"formula": "MgAl2Se4", "space_group": "R-3m", "lattice_lengths_A": [3.874, 3.874, 38.571], "face": "(0001)", "cells_in_the_ending": 1, "outer_planes_before_relaxing": "Se, Al at 1.1 Å", "on_the_relaxed_bare_face": "each element's outermost atom lies at a depth of 0.0 Å for Se, 1.1 Å for Al and 4.8 Å for Mg", "hse06_gap_eV": 1.96, "r2scan_rvv10_gap_without_spin_orbit_coupling_eV": 1.75, "spin_orbit_coupling_included": true, "bare_ionisation_energy_eV": 5.38, "bare_electron_affinity_eV": 3.42}, "film": {"formula": "NiF2", "space_group": "P4_2/mnm", "lattice_lengths_A": [4.618, 4.618, 3.058], "face": "(110)", "cells_in_the_ending": 1, "outer_planes_before_relaxing": "F, Ni₂F₂ at 1.3 Å, F at 2.6 Å", "on_the_relaxed_bare_face": "each element's outermost atom lies at a depth of 0.0 Å for F and 1.2 Å for Ni", "space_group_note": "The group is that without the spins. The cell was relaxed in a magnetic order of lower symmetry.", "note": "The lattice lengths are the unstrained crystal's, and the bare levels the strained film's.", "hse06_gap_eV": 5.99, "r2scan_rvv10_gap_without_spin_orbit_coupling_eV": 3.04, "spin_orbit_coupling_included": false, "bare_ionisation_energy_eV": 9.47, "bare_electron_affinity_eV": 3.49}, "fit": "4 cells of NiF₂(110) on 6 of MgAl₂Se₄(0001), with [1-10] along [10-10], in 78.0 Å² and 228 atoms; the film is strained by +2.7% and −5.0% in the plane and +1.5% along its normal", "values": {"valence_offset_eV": -3.58, "conduction_offset_eV": 0.45, "work_of_separation_J_per_m2": 0.27, "shortest_distance_across_A": 3.0, "interface_dipole_eV": 0.51, "alignment": "straddling (type I), with the lower conduction edge in MgAl₂Se₄ and the higher valence edge in MgAl₂Se₄"}, "standard_errors": {}, "definitions": {"valence_offset_eV": "The film's valence edge less the substrate's.", "conduction_offset_eV": "The film's conduction edge less the substrate's.", "work_of_separation_J_per_m2": "The energy to part the interface into two relaxed slabs, with the film still strained.", "shortest_distance_across_A": "The shortest distance between an atom of the substrate and one of the film.", "interface_dipole_eV": "How far joining raises the film's levels against the substrate's, from where a common vacuum level puts them."}, "search": ["the learned potential PET-MAD, with D3's dispersion, relaxed 32 placings, and has a work of separation of 0.29 J/m² for this one", "MgAl₂Se₄ ends, before relaxing and in one cell of its face, in Se, Al at 1.1 Å", "NiF₂ ends, before relaxing and in one cell of its face, in F, Ni₂F₂ at 1.3 Å, F at 2.6 Å", "the potential has no spin, and was given Mg in place of Ni"], "other_endings": [], "bonding": "shortest distance across 3.00 Å (F–Se, the film's atom first); contacts within 1.17 times their covalent radii and 0.7 Å of both atoms' shortest: none", "magnetism": ["bulk NiF₂ is antiferromagnetic, with 1.7 µB on Ni, which came lowest from 7 collinear starts in VASP's r²SCAN before it was relaxed, by 14 meV for each magnetic atom; longer and non-collinear orders weren't tried, and the real crystal's may differ", "in our DFT code's spheres, which differ from VASP's, its magnetic atoms nearest the interface have 1.6 to 1.7 µB on Ni, against 1.7 µB on Ni at the bare face; inside the slab they have 1.7 µB on Ni", "NiF₂'s cells are counted as magnetic ones, and its slab's moments needn't cancel", "with spins started as in the bulk, the joined cell has −0.1 µB, and its parts 0.0"], "moments_of_the_structures_atoms_bohr_magnetons": [0.0, -0.0, -0.0, 0.0, 0.0, -0.0, 0.0, 0.0, 0.0, 0.0, 0.0, 0.0, 0.0, 0.0, 0.0, 0.0, -0.0, 0.0, 0.0, -0.0, 0.0, 0.0, 0.0, 0.0, 0.0, 0.0, -0.0, 0.0, 0.0, -0.0, 0.0, -0.0, 0.0, -0.0, -0.0, 0.0, 0.0, 0.0, 0.0, 0.0, 0.0, 0.0, 0.0, -0.0, -0.0, 0.0, 0.0, 0.0, 0.0, 0.0, 0.0, 0.0, 0.0, 0.0, -0.0, 0.0, -0.0, -0.0, -0.0, 0.0, 0.0, 0.0, 0.0, 0.0, 0.0, 0.0, 0.0, 0.0, 0.0, 0.0, -0.0, -0.0, 0.0, -0.0, 0.0, -0.0, 0.0, 0.0, 0.0, 0.0, 0.0, 0.0, -0.0, 0.0, -0.1, 1.66, -1.66, 0.05, 0.05, -0.02, -0.02, 1.69, -1.68, 0.04, 0.04, -0.04, -0.04, 1.69, -1.69, 0.04, 0.04, -0.04, -0.04, 1.69, -1.69, 0.04, 0.04, -0.04, -0.04, 1.69, -1.69, 0.04, 0.04, -0.02, -0.02, 1.65, -1.68, 0.04, 0.04, -0.09, -0.1, 1.66, -1.66, 0.05, 0.05, -0.02, -0.02, 1.69, -1.68, 0.04, 0.04, -0.04, -0.04, 1.69, -1.69, 0.04, 0.04, -0.04, -0.04, 1.69, -1.69, 0.04, 0.04, -0.04, -0.04, 1.69, -1.69, 0.04, 0.04, -0.02, -0.02, 1.65, -1.68, 0.04, 0.04, -0.09, -0.1, 1.66, -1.66, 0.05, 0.05, -0.02, -0.02, 1.69, -1.68, 0.04, 0.04, -0.04, -0.04, 1.69, -1.69, 0.04, 0.04, -0.04, -0.04, 1.69, -1.69, 0.04, 0.04, -0.04, -0.04, 1.69, -1.69, 0.04, 0.04, -0.02, -0.02, 1.65, -1.68, 0.04, 0.04, -0.1, -0.1, 1.66, -1.66, 0.05, 0.05, -0.02, -0.02, 1.69, -1.68, 0.04, 0.04, -0.04, -0.04, 1.69, -1.69, 0.04, 0.04, -0.04, -0.04, 1.69, -1.69, 0.04, 0.04, -0.04, -0.04, 1.69, -1.69, 0.04, 0.04, -0.02, -0.02, 1.65, -1.68, 0.04, 0.04, -0.1], "structure": {"cell_A": [[0.0, 6.71, 0.0], [-11.622, 0.0, 0.0], [0.0, 0.0, 57.6]], "symbols": "Se Al Se Mg Se Al Se Se Al Se Mg Se Al Se Se Al Se Mg Se Al Se Se Al Se Mg Se Al Se Se Al Se Mg Se Al Se Se Al Se Mg Se Al Se Se Al Se Mg Se Al Se Se Al Se Mg Se Al Se Se Al Se Mg Se Al Se Se Al Se Mg Se Al Se Se Al Se Mg Se Al Se Se Al Se Mg Se Al Se F Ni Ni F F F F Ni Ni F F F F Ni Ni F F F F Ni Ni F F F F Ni Ni F F F F Ni Ni F F F F Ni Ni F F F F Ni Ni F F F F Ni Ni F F F F Ni Ni F F F F Ni Ni F F F F Ni Ni F F F F Ni Ni F F F F Ni Ni F F F F Ni Ni F F F F Ni Ni F F F F Ni Ni F F F F Ni Ni F F F F Ni Ni F F F F Ni Ni F F F F Ni Ni F F F F Ni Ni F F F F Ni Ni F F F F Ni Ni F F F", "substrate_atoms": 84, "positions_from_the_learned_potential_A": [[-5.81, 1.1, 6.82], [-7.75, 2.22, 7.88], [-7.75, 2.24, 10.17], [-5.81, 1.12, 11.6], [-5.81, 3.36, 13.03], [-7.75, 0.0, 15.32], [-5.81, 1.12, 16.37], [-5.81, 3.36, 19.69], [-5.81, 1.12, 20.74], [-5.81, 1.12, 23.03], [-7.75, 0.0, 24.46], [-7.75, 2.23, 25.91], [-7.75, 2.22, 28.21], [-7.74, 6.67, 29.19], [-7.74, 4.46, 6.82], [-9.68, 5.58, 7.88], [-9.68, 5.59, 10.17], [-7.75, 4.47, 11.6], [-7.75, 6.71, 13.03], [-9.69, 3.36, 15.32], [-7.75, 4.47, 16.37], [-7.75, 6.71, 19.69], [-7.75, 4.47, 20.74], [-7.75, 4.47, 23.03], [-9.69, 3.36, 24.46], [-9.68, 5.59, 25.86], [-9.68, 5.57, 28.14], [-9.69, 3.36, 29.23], [-1.93, 1.1, 6.82], [-3.87, 2.22, 7.88], [-3.87, 2.24, 10.17], [-1.94, 1.12, 11.6], [-1.94, 3.36, 13.03], [-3.87, 0.0, 15.32], [-1.94, 1.12, 16.37], [-1.94, 3.36, 19.69], [-1.94, 1.12, 20.74], [-1.94, 1.12, 23.03], [-3.87, 0.0, 24.46], [-3.87, 2.23, 25.91], [-3.87, 2.22, 28.21], [-3.88, 6.67, 29.21], [-3.87, 4.46, 6.82], [-5.81, 5.58, 7.88], [-5.81, 5.59, 10.17], [-3.87, 4.47, 11.6], [-3.87, 6.71, 13.03], [-5.81, 3.36, 15.32], [-3.87, 4.47, 16.37], [-3.87, 6.71, 19.69], [-3.87, 4.47, 20.74], [-3.87, 4.47, 23.03], [-5.81, 3.36, 24.46], [-5.81, 5.59, 25.85], [-5.8, 5.58, 28.14], [-5.81, 3.38, 29.22], [-9.68, 1.1, 6.82], [-11.62, 2.22, 7.88], [-11.62, 2.24, 10.17], [-9.69, 1.12, 11.6], [-9.69, 3.36, 13.03], [-0.0, 0.0, 15.32], [-9.69, 1.12, 16.37], [-9.69, 3.36, 19.69], [-9.69, 1.12, 20.74], [-9.69, 1.12, 23.03], [0.0, 0.0, 24.46], [-11.62, 2.23, 25.91], [-11.62, 2.22, 28.21], [-11.62, 6.66, 29.19], [-11.62, 4.46, 6.82], [-1.93, 5.58, 7.88], [-1.94, 5.59, 10.17], [0.0, 4.47, 11.6], [-0.0, 6.71, 13.03], [-1.94, 3.36, 15.32], [-11.62, 4.47, 16.37], [-0.0, 6.71, 19.69], [0.0, 4.47, 20.74], [-11.62, 4.47, 23.03], [-1.94, 3.36, 24.46], [-1.94, 5.59, 25.86], [-1.94, 5.57, 28.14], [-1.94, 3.37, 29.22], [-8.54, 5.0, 50.78], [-8.54, 1.64, 49.35], [-9.99, 4.99, 49.59], [-9.99, 0.37, 49.56], [-9.99, 2.91, 49.56], [-8.54, 4.99, 48.18], [-8.54, 1.64, 47.43], [-8.54, 4.99, 46.19], [-9.99, 1.64, 46.12], [-9.99, 3.65, 46.16], [-9.99, 6.33, 46.16], [-8.54, 1.64, 44.84], [-8.54, 4.99, 44.16], [-8.54, 1.64, 42.85], [-9.99, 4.99, 42.85], [-9.99, 0.3, 42.85], [-9.99, 2.97, 42.85], [-8.54, 4.99, 41.53], [-8.54, 1.64, 40.85], [-8.54, 4.99, 39.53], [-9.99, 1.64, 39.53], [-9.99, 3.66, 39.53], [-9.99, 6.33, 39.53], [-8.54, 1.64, 38.21], [-8.54, 4.99, 37.54], [-8.54, 1.64, 36.21], [-9.99, 4.99, 36.26], [-9.99, 0.3, 36.22], [-9.99, 2.98, 36.21], [-8.54, 5.0, 34.94], [-8.54, 1.63, 34.22], [-8.54, 5.0, 33.02], [-9.99, 1.66, 32.83], [-9.99, 3.73, 32.86], [-9.99, 6.27, 32.77], [-8.54, 1.68, 31.63], [-11.44, 5.0, 50.78], [-11.44, 1.64, 49.35], [-1.27, 4.99, 49.59], [-1.27, 0.37, 49.56], [-1.27, 2.91, 49.56], [-11.44, 4.99, 48.18], [-11.44, 1.64, 47.43], [-11.44, 4.99, 46.19], [-1.27, 1.64, 46.12], [-1.27, 3.65, 46.16], [-1.27, 6.33, 46.16], [-11.44, 1.64, 44.84], [-11.44, 4.99, 44.16], [-11.44, 1.64, 42.85], [-1.27, 4.99, 42.85], [-1.27, 0.3, 42.85], [-1.27, 2.97, 42.85], [-11.44, 4.99, 41.53], [-11.44, 1.64, 40.85], [-11.44, 4.99, 39.53], [-1.27, 1.64, 39.53], [-1.27, 3.66, 39.53], [-1.27, 6.33, 39.53], [-11.44, 1.64, 38.21], [-11.44, 4.99, 37.54], [-11.44, 1.64, 36.21], [-1.27, 5.0, 36.26], [-1.28, 0.3, 36.22], [-1.27, 2.98, 36.21], [-11.44, 5.01, 34.94], [-11.44, 1.61, 34.21], [-11.44, 5.0, 33.02], [-1.27, 1.65, 32.83], [-1.28, 3.73, 32.84], [-1.27, 6.27, 32.79], [-11.45, 1.76, 31.63], [-2.73, 5.0, 50.78], [-2.73, 1.64, 49.35], [-4.18, 4.99, 49.59], [-4.18, 0.37, 49.56], [-4.18, 2.91, 49.56], [-2.73, 4.99, 48.18], [-2.73, 1.64, 47.43], [-2.73, 4.99, 46.19], [-4.18, 1.64, 46.12], [-4.18, 3.65, 46.16], [-4.18, 6.33, 46.16], [-2.73, 1.64, 44.84], [-2.73, 4.99, 44.16], [-2.73, 1.64, 42.85], [-4.18, 4.99, 42.85], [-4.18, 0.3, 42.85], [-4.18, 2.97, 42.85], [-2.73, 4.99, 41.53], [-2.73, 1.64, 40.85], [-2.73, 4.99, 39.53], [-4.18, 1.64, 39.53], [-4.18, 3.66, 39.53], [-4.18, 6.33, 39.53], [-2.73, 1.64, 38.21], [-2.73, 4.99, 37.54], [-2.73, 1.64, 36.21], [-4.18, 5.0, 36.26], [-4.18, 0.3, 36.21], [-4.18, 2.98, 36.22], [-2.72, 5.0, 34.93], [-2.73, 1.64, 34.21], [-2.73, 5.0, 33.02], [-4.18, 1.63, 32.83], [-4.18, 3.72, 32.78], [-4.18, 6.26, 32.84], [-2.73, 1.62, 31.63], [-5.63, 5.0, 50.78], [-5.63, 1.64, 49.35], [-7.09, 4.99, 49.59], [-7.08, 0.37, 49.56], [-7.08, 2.91, 49.56], [-5.63, 4.99, 48.18], [-5.63, 1.64, 47.43], [-5.63, 4.99, 46.19], [-7.08, 1.64, 46.12], [-7.08, 3.65, 46.16], [-7.08, 6.33, 46.16], [-5.63, 1.64, 44.84], [-5.63, 4.99, 44.16], [-5.63, 1.64, 42.85], [-7.08, 4.99, 42.85], [-7.09, 0.3, 42.85], [-7.09, 2.97, 42.85], [-5.63, 4.99, 41.53], [-5.63, 1.64, 40.85], [-5.63, 4.99, 39.53], [-7.08, 1.64, 39.53], [-7.09, 3.66, 39.53], [-7.09, 6.33, 39.53], [-5.63, 1.64, 38.21], [-5.63, 4.99, 37.54], [-5.63, 1.64, 36.21], [-7.08, 5.0, 36.26], [-7.08, 0.3, 36.21], [-7.09, 2.98, 36.21], [-5.63, 4.99, 34.93], [-5.63, 1.66, 34.21], [-5.63, 4.99, 33.02], [-7.09, 1.63, 32.83], [-7.08, 3.72, 32.8], [-7.08, 6.26, 32.83], [-5.63, 1.55, 31.63]], "relaxed_positions_A": [[-5.81, 1.1, 6.82], [-7.75, 2.22, 7.88], [-7.75, 2.24, 10.17], [-5.81, 1.12, 11.6], [-5.81, 3.36, 13.03], [-7.75, 0.0, 15.32], [-5.81, 1.12, 16.37], [-5.81, 3.36, 19.69], [-5.81, 1.12, 20.74], [-5.81, 1.12, 23.03], [-7.75, 0.0, 24.46], [-7.75, 2.24, 25.92], [-7.75, 2.23, 28.22], [-7.74, 6.66, 29.21], [-7.74, 4.46, 6.82], [-9.68, 5.58, 7.88], [-9.68, 5.59, 10.17], [-7.75, 4.47, 11.6], [-7.75, 6.71, 13.03], [-9.69, 3.36, 15.32], [-7.75, 4.47, 16.37], [-7.75, 6.71, 19.69], [-7.75, 4.47, 20.74], [-7.75, 4.47, 23.03], [-9.69, 3.36, 24.46], [-9.68, 5.59, 25.86], [-9.68, 5.57, 28.15], [-9.69, 3.37, 29.24], [-1.93, 1.1, 6.82], [-3.87, 2.22, 7.88], [-3.87, 2.24, 10.17], [-1.94, 1.12, 11.6], [-1.94, 3.36, 13.03], [-3.87, 0.0, 15.32], [-1.94, 1.12, 16.37], [-1.94, 3.36, 19.69], [-1.94, 1.12, 20.74], [-1.94, 1.12, 23.03], [-3.87, 0.0, 24.46], [-3.87, 2.24, 25.92], [-3.87, 2.23, 28.22], [-3.88, 6.67, 29.21], [-3.87, 4.46, 6.82], [-5.81, 5.58, 7.88], [-5.81, 5.59, 10.17], [-3.87, 4.47, 11.6], [-3.87, 6.71, 13.03], [-5.81, 3.36, 15.32], [-3.87, 4.47, 16.37], [-3.87, 6.71, 19.69], [-3.87, 4.47, 20.74], [-3.87, 4.47, 23.03], [-5.81, 3.36, 24.46], [-5.81, 5.59, 25.86], [-5.81, 5.58, 28.14], [-5.81, 3.38, 29.24], [-9.68, 1.1, 6.82], [-11.62, 2.22, 7.88], [-11.62, 2.24, 10.17], [-9.69, 1.12, 11.6], [-9.69, 3.36, 13.03], [0.0, 0.0, 15.32], [-9.69, 1.12, 16.37], [-9.69, 3.36, 19.69], [-9.69, 1.12, 20.74], [-9.69, 1.12, 23.03], [0.0, 0.0, 24.46], [-11.62, 2.23, 25.93], [-11.62, 2.23, 28.23], [-11.62, 6.66, 29.21], [-11.62, 4.46, 6.82], [-1.93, 5.58, 7.88], [-1.94, 5.59, 10.17], [0.0, 4.47, 11.6], [0.0, 6.71, 13.03], [-1.94, 3.36, 15.32], [-11.62, 4.47, 16.37], [0.0, 6.71, 19.69], [0.0, 4.47, 20.74], [-11.62, 4.47, 23.03], [-1.94, 3.36, 24.46], [-1.94, 5.59, 25.86], [-1.94, 5.58, 28.14], [-1.93, 3.38, 29.25], [-8.54, 5.0, 50.8], [-8.54, 1.64, 49.37], [-9.99, 5.0, 49.61], [-9.99, 0.38, 49.59], [-9.99, 2.91, 49.59], [-8.54, 5.0, 48.2], [-8.54, 1.64, 47.46], [-8.54, 5.0, 46.22], [-9.99, 1.64, 46.14], [-9.99, 3.66, 46.18], [-9.99, 6.34, 46.18], [-8.54, 1.64, 44.86], [-8.54, 4.99, 44.19], [-8.54, 1.64, 42.87], [-9.99, 5.0, 42.87], [-9.99, 0.31, 42.87], [-9.99, 2.98, 42.87], [-8.54, 5.0, 41.55], [-8.54, 1.64, 40.88], [-8.54, 5.0, 39.56], [-9.99, 1.64, 39.56], [-9.99, 3.66, 39.56], [-9.99, 6.33, 39.56], [-8.54, 1.64, 38.24], [-8.54, 4.99, 37.56], [-8.53, 1.64, 36.22], [-9.99, 5.0, 36.24], [-9.99, 0.28, 36.24], [-9.99, 3.0, 36.23], [-8.54, 5.0, 34.9], [-8.54, 1.63, 34.24], [-8.54, 5.0, 32.94], [-9.99, 1.66, 32.85], [-9.99, 3.71, 32.87], [-9.99, 6.3, 32.78], [-8.54, 1.68, 31.61], [-11.44, 5.0, 50.8], [-11.44, 1.64, 49.37], [-1.27, 5.0, 49.61], [-1.27, 0.38, 49.59], [-1.27, 2.91, 49.59], [-11.44, 5.0, 48.2], [-11.44, 1.64, 47.46], [-11.44, 5.0, 46.22], [-1.27, 1.64, 46.14], [-1.27, 3.66, 46.18], [-1.27, 6.34, 46.18], [-11.44, 1.64, 44.86], [-11.44, 4.99, 44.19], [-11.44, 1.64, 42.87], [-1.27, 5.0, 42.87], [-1.27, 0.31, 42.87], [-1.27, 2.98, 42.87], [-11.44, 5.0, 41.55], [-11.44, 1.64, 40.88], [-11.44, 5.0, 39.56], [-1.27, 1.64, 39.56], [-1.27, 3.66, 39.56], [-1.27, 6.33, 39.56], [-11.44, 1.64, 38.24], [-11.44, 4.99, 37.56], [-11.44, 1.64, 36.22], [-1.27, 5.0, 36.24], [-1.27, 0.29, 36.24], [-1.27, 3.0, 36.23], [-11.44, 5.01, 34.9], [-11.44, 1.62, 34.24], [-11.45, 5.01, 32.93], [-1.27, 1.65, 32.85], [-1.28, 3.7, 32.85], [-1.28, 6.3, 32.8], [-11.44, 1.76, 31.61], [-2.73, 5.0, 50.8], [-2.73, 1.64, 49.37], [-4.18, 5.0, 49.61], [-4.18, 0.38, 49.59], [-4.18, 2.91, 49.59], [-2.73, 5.0, 48.2], [-2.73, 1.64, 47.46], [-2.73, 5.0, 46.22], [-4.18, 1.64, 46.14], [-4.18, 3.66, 46.18], [-4.18, 6.34, 46.18], [-2.73, 1.64, 44.86], [-2.73, 4.99, 44.19], [-2.73, 1.64, 42.87], [-4.18, 5.0, 42.87], [-4.18, 0.31, 42.87], [-4.18, 2.98, 42.87], [-2.73, 5.0, 41.55], [-2.73, 1.64, 40.88], [-2.73, 5.0, 39.56], [-4.18, 1.64, 39.56], [-4.18, 3.66, 39.56], [-4.18, 6.33, 39.56], [-2.73, 1.64, 38.24], [-2.73, 4.99, 37.56], [-2.72, 1.64, 36.22], [-4.18, 5.0, 36.24], [-4.18, 0.29, 36.23], [-4.18, 3.0, 36.23], [-2.73, 5.0, 34.9], [-2.73, 1.64, 34.24], [-2.73, 4.99, 32.94], [-4.18, 1.62, 32.85], [-4.18, 3.69, 32.79], [-4.18, 6.28, 32.85], [-2.72, 1.61, 31.61], [-5.63, 5.0, 50.8], [-5.63, 1.64, 49.37], [-7.09, 5.0, 49.61], [-7.08, 0.38, 49.59], [-7.08, 2.91, 49.59], [-5.63, 5.0, 48.2], [-5.63, 1.64, 47.46], [-5.63, 5.0, 46.22], [-7.08, 1.64, 46.14], [-7.08, 3.66, 46.18], [-7.08, 6.34, 46.18], [-5.63, 1.64, 44.86], [-5.63, 4.99, 44.19], [-5.63, 1.64, 42.87], [-7.08, 5.0, 42.87], [-7.09, 0.31, 42.87], [-7.09, 2.98, 42.87], [-5.63, 5.0, 41.55], [-5.63, 1.64, 40.88], [-5.63, 5.0, 39.56], [-7.08, 1.64, 39.56], [-7.09, 3.66, 39.56], [-7.09, 6.33, 39.56], [-5.63, 1.64, 38.24], [-5.63, 4.99, 37.56], [-5.63, 1.64, 36.22], [-7.08, 5.0, 36.24], [-7.08, 0.29, 36.24], [-7.08, 3.0, 36.23], [-5.63, 4.99, 34.89], [-5.63, 1.65, 34.24], [-5.64, 4.98, 32.93], [-7.08, 1.63, 32.85], [-7.09, 3.69, 32.81], [-7.09, 6.29, 32.84], [-5.63, 1.53, 31.6]], "largest_force_eV_per_A": 0.043}, "notes_on_the_results": {"warnings": ["Alone, the slab of NiF₂ has states deep in its gap, as a face that isn't fully reconstructed does. Its bare levels, the dipole and the work may therefore be far from a real surface's, and so may the line-up where the crystals hardly bond."]}, "run_times": ["structure search with the learned potential PET-MAD and D3 (228 atoms): 494 s on 16 vCPUs (AMD EPYC).", "r²SCAN+rVV10 potentials and edges of a bulk crystal in our DFT code, 2 runs (6 to 7 atoms): 6 to 10 s each on 16 vCPUs (AMD EPYC).", "HSE06 band edges of a bulk crystal in our DFT code, 2 runs (6 to 7 atoms): 10 to 16 s each on 16 vCPUs (AMD EPYC, Intel Xeon).", "r²SCAN+rVV10 relaxation of a slab in our DFT code (228 atoms): 1,090 s on 60 vCPUs (Intel Xeon).", "r²SCAN+rVV10 single point of a slab in our DFT code (228 atoms): 622 s on 60 vCPUs (Intel Xeon).", "r²SCAN+rVV10 relaxation of a slab in our DFT code, 2 runs (84 to 144 atoms): 157 to 974 s each on 16 vCPUs (AMD EPYC).", "r²SCAN+rVV10 single point of a slab in our DFT code, 2 runs (84 to 144 atoms): 68 to 168 s each on 16 vCPUs (AMD EPYC, Intel Xeon)."]}